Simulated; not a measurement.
{"formula": "Nb4AuAl", "space_group": "Cmmm", "property": "orbital make-up of the electronic states", "method": {"name": "r²SCAN, with Löwdin's projections of the states", "program": "our DFT code", "known_error": "In our tests on 61 crystals, our DFT code and VASP agreed within 0.05 eV on a centre and 1 point on a share nine times in ten, but another choice of orbitals often changes a share by 10 to 60% of itself, and typically moves a centre by 0.1 eV, or by 0.3 for an early metal's d and 0.7 for a metal's p."}, "notes": ["Our DFT code projects the states on free atoms' orbitals, made orthogonal by Löwdin's method, and our own script averages over energy, so counts and shares are approximate.", "A shell's centre is the mean energy of the middle 80% of its filled states, over all its element's atoms, and its marks are the means around their 10% and 90% points. Its count includes its share of the bonds, so a formally empty shell has one too.", "Energies are from the Fermi level, and states are counted down to −12 eV, or −17 for Nb 4d and Al 3p. A shell may have gaps between its marks, so its centre is a mean and needn't be a level. Weight in a distant band can pull a mark far out, and the centre too.", "Densities of states are of both spins, and are converged to about 5%, except beside narrow peaks and in dips. Those at the Fermi level are averaged over about 0.1 eV, so beside a steep edge they take in its tail.", "The rest of the states lies in shells that aren't named, such as most elements' outer s, or in no orbital, as between the atoms. Most metals' empty p shells aren't projected on, so their neighbours' counts and shares take in part of that weight.", "These states are calculated without spin–orbit coupling, which would split Au 5d."], "structure": {"cell": {"a": 3.469, "b": 13.834, "c": 4.348}, "sites": [["Nb", "4i", 0, 0.3339, 0], ["Nb", "4j", 0, 0.1657, 0.5], ["Au", "2a", 0, 0, 0], ["Al", "2c", 0.5, 0, 0.5]], "relaxed_in": "r²SCAN", "starting_structure": "a guess, made by putting other elements into another crystal's structure, and relaxing or resizing it with learned potentials"}, "values": {"filled_shells": {"Nb 4d": {"electrons_per_atom": 4.3, "centre_eV": -1.98, "lower_mark_eV": -4.2, "upper_mark_eV": -0.6}, "Au 5d": {"electrons_per_atom": 9.5, "centre_eV": -5.69, "lower_mark_eV": -6.4, "upper_mark_eV": -3.8}, "Al 3p": {"electrons_per_atom": 2.4, "centre_eV": -3.3, "lower_mark_eV": -6.8, "upper_mark_eV": -0.7}}, "states_at_the_fermi_level_per_eV_per_atom": 0.77, "mean_states_per_eV_per_atom_in_ranges_from_the_fermi_level": {"−1.5 to 0 eV": 0.88, "−0.3 to 0 eV": 0.62, "0 to 0.3 eV": 0.93, "0 to 1.5 eV": 0.57}, "shares_at_the_fermi_level_percent": {"Nb 4d": 75, "Al 3p": 8, "Au 5d": 3, "the rest": 14}, "states_at_the_fermi_level_per_eV_per_atom_of_its_element": {"Nb 4d": 0.87, "Au 5d": 0.14, "Al 3p": 0.36}}, "ground_state": {"method": "r²SCAN", "program": "our DFT code", "energy_above_hull_meV_per_atom": 16, "magnetic_order": "none"}, "notes_on_the_results": {"notes": ["Within 1.5 eV of the Fermi level the density of states, per eV and atom and averaged over about 0.1 eV, is highest (1.17) at the lower end of that range. Within 1.5 eV of the Fermi level it is lowest (0.32) at +0.75 eV."]}, "run_times": {"this_property": ["Our DFT code, r²SCAN single point with density of states (6 atoms, 968 k-points, 6,000-point k-mesh for the density of states): 24 s on 16 vCPUs (AMD EPYC)."]}}